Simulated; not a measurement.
{"formula": "BaNi3Al2", "space_group": "P6/mmm", "property": "orbital make-up of the electronic states", "method": {"name": "r²SCAN, with Löwdin's projections of the states", "program": "our DFT code", "known_error": "In our tests on 61 crystals, our DFT code and VASP agreed within 0.05 eV on a centre and 1 point on a share nine times in ten, but another choice of orbitals often changes a share by 10 to 60% of itself, and typically moves a centre by 0.1 eV, or by 0.3 for an early metal's d and 0.7 for a metal's p."}, "notes": ["Our DFT code projects the states on free atoms' orbitals, made orthogonal by Löwdin's method, and our own script averages over energy, so counts and shares are approximate.", "A shell's centre is the mean energy of the middle 80% of its filled states, over all its element's atoms, and its marks are the means around their 10% and 90% points. Its count includes its share of the bonds, so a formally empty shell has one too.", "Energies are from the Fermi level, and states are counted down to −12 eV, or −17 for Ba 5p and Al 3p. A shell may have gaps between its marks, so its centre is a mean and needn't be a level. Weight in a distant band can pull a mark far out, and the centre too.", "Densities of states are of both spins, and are converged to about 5%, except beside narrow peaks and in dips. Those at the Fermi level are averaged over about 0.1 eV, so beside a steep edge they take in its tail.", "The rest of the states lies in shells that aren't named, such as most elements' outer s, or in no orbital, as between the atoms. Most metals' empty p shells aren't projected on, so their neighbours' counts and shares take in part of that weight.", "The empty d shell of Ba is projected on for the shares, and not for the counts.", "The d shell of Ba is wide enough to take in part of the neighbours' states, so its weight at the Fermi level can be too high.", "These states are calculated without spin–orbit coupling, which would split Ba 5p."], "values": {"filled_shells": {"Ba 5p": {"electrons_per_atom": 5.9, "centre_eV": -13.35, "lower_mark_eV": -13.7, "upper_mark_eV": -11.0}, "Ni 3d": {"electrons_per_atom": 9.0, "centre_eV": -1.92, "lower_mark_eV": -3.0, "upper_mark_eV": -1.1}, "Al 3p": {"electrons_per_atom": 2.5, "centre_eV": -3.23, "lower_mark_eV": -7.7, "upper_mark_eV": -0.7}}, "states_at_the_fermi_level_per_eV_per_atom": 0.37, "mean_states_per_eV_per_atom_in_ranges_from_the_fermi_level": {"−1.5 to 0 eV": 1.08, "−0.3 to 0 eV": 0.35, "0 to 0.3 eV": 0.54, "0 to 1.5 eV": 0.56}, "shares_at_the_fermi_level_percent": {"Ni 3d": 41, "Al 3p": 21, "Ba 5d": 21, "the rest": 17}, "states_at_the_fermi_level_per_eV_per_atom_of_its_element": {"Ba 5d": 0.46, "Ni 3d": 0.3, "Al 3p": 0.24}}, "structure": {"cell": {"a": 5.536, "c": 3.753}, "sites": [["Ba", "1a", 0, 0, 0], ["Ni", "3g", 0.5, 0, 0.5], ["Al", "2c", "1/3", "2/3", 0]], "relaxed_in": "r²SCAN", "starting_structure": "a guess, made by putting other elements into a known structure and scaling its cell"}, "ground_state": {"method": "r²SCAN", "program": "our DFT code", "energy_above_hull_meV_per_atom": 217, "magnetic_order": "none"}, "notes_on_the_results": {"notes": ["Within 1.5 eV of the Fermi level the density of states, per eV and atom and averaged over about 0.1 eV, is highest (3.45) at −1.45 eV. It stays above half of that from −2.53 to −1.23 eV, which reaches beyond those 1.5 eV. Within 1.5 eV of the Fermi level it is lowest (0.34) at −0.25 eV."]}, "run_times": {"this_property": ["Our DFT code, r²SCAN single point with density of states, 2 runs (6 atoms, 640 k-points, 3,528-point k-mesh for the density of states): 23 to 26 s each on 4 vCPUs (AMD EPYC).", "Of these, the runs added for the analysis of the shells (methods run: r²SCAN) used 1.7 vCPU-minutes.", "Of these, the runs added for the analysis of the Fermi level (methods run: r²SCAN) used 92 vCPU-seconds.", "A calculation may also rest on runs that weren't added for it."]}}